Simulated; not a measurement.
{"formula": "Sr6Ta2O11", "space_group": "P1", "property": "surface energy and band edges", "of": {"face": "(0 1 3)", "terminations": ["Sr2O, with 2 O at 0.15 Å beneath it as cut", "O, with O at 0.16 Å and 3 O at 0.42 Å beneath it as cut"]}, "method": {"name": "r²SCAN on a slab", "program": "dft"}, "notes": ["The cut breaks 17.9 Sr–O (2.41 to 2.78 Å) and 2.9 Ta–O (1.97 to 2.01 Å) bonds per nm², for the two new faces together.", "The slab's two sides differ, so its energy and stress are their means, and any pair of numbers is in the order of the terminations.", "The slab is bare and stoichiometric. A learned potential (PET-OMat) chose its cut.", "The values leave out spin–orbit coupling.", "The remaining notes are on the crystal's structure and ground state.", "In a wide-gap oxide of Ti, V, Nb, Ta, Mo or W, the gap in r²SCAN is typically 0 to 15% below the measured edge of absorption, by our tests."], "caution": "Some of these results are doubtful; see the notes after them.", "structure": {"cell": {"a": 5.954, "b": 5.966, "c": 19.298, "alpha": 81.73, "beta": 82.44, "gamma": 60.07}, "sites": [["Sr", "1a", 0, 0, 0], ["Sr", "1a", 0.0256, 0.0806, 0.8167], ["Sr", "1a", 0.1771, 0.2619, 0.4031], ["Sr", "1a", 0.227, 0.3584, 0.2198], ["Sr", "1a", 0.3083, 0.3153, 0.031], ["Sr", "1a", 0.3883, 0.4431, 0.6894], ["Sr", "1a", 0.4731, 0.588, 0.5004], ["Sr", "1a", 0.5251, 0.634, 0.318], ["Sr", "1a", 0.6629, 0.7177, 0.9021], ["Sr", "1a", 0.6915, 0.7953, 0.7196], ["Sr", "1a", 0.8275, 0.8898, 0.53], ["Sr", "1a", 0.8763, 0.0434, 0.1891], ["Ta", "1a", 0.0281, 0.2448, 0.6099], ["Ta", "1a", 0.3413, 0.3997, 0.8602], ["Ta", "1a", 0.6735, 0.6795, 0.1099], ["Ta", "1a", 0.8482, 0.9567, 0.3596], ["O", "1a", 0.004, 0.6796, 0.1099], ["O", "1a", 0.0535, 0.5185, 0.796], ["O", "1a", 0.0815, 0.0699, 0.2971], ["O", "1a", 0.0965, 0.6712, 0.9241], ["O", "1a", 0.1481, 0.7036, 0.4169], ["O", "1a", 0.1602, 0.061, 0.5296], ["O", "1a", 0.1858, 0.4721, 0.5815], ["O", "1a", 0.2167, 0.1076, 0.6906], ["O", "1a", 0.2324, 0.1551, 0.9129], ["O", "1a", 0.4445, 0.6447, 0.8031], ["O", "1a", 0.4839, 0.8052, 0.0295], ["O", "1a", 0.5164, 0.0378, 0.1381], ["O", "1a", 0.5402, 0.5542, 0.1903], ["O", "1a", 0.5434, 0.2004, 0.3057], ["O", "1a", 0.5893, 0.1205, 0.7991], ["O", "1a", 0.6265, 0.2902, 0.925], ["O", "1a", 0.6256, 0.8415, 0.4226], ["O", "1a", 0.6985, 0.5753, 0.6103], ["O", "1a", 0.7523, 0.239, 0.4221], ["O", "1a", 0.8009, 0.0872, 0.6374], ["O", "1a", 0.8986, 0.3212, 0.0817], ["O", "1a", 0.9287, 0.6892, 0.2947]], "relaxed_in": "r²SCAN", "starting_structure": "a guess, made by putting other elements into another crystal's structure, and relaxing or resizing it with learned potentials", "slab": {"atoms": 190, "thickness_A": 21.0, "surface_cell": {"a": 5.95, "b": 23.51, "gamma": 88.9}}}, "values": {"mean_surface_energy_J_per_m2": null, "ionisation_energy_eV": null, "electron_affinity_eV": null}, "ground_state": {"method": "r²SCAN", "program": "dft", "energy_above_hull_meV_per_atom": 0, "magnetic_order": "none"}, "notes_on_the_results": {"notes": ["As cut, the slab has an electric field inside, from a polar cut or from charge that passes between its sides, and it wasn't relaxed. Another termination of this face needn't have one. Such a field tilts a slab's levels, and makes its energy depend on its thickness. So its figures are unreliable, and none is given as a value."], "on_the_method": {"known_error": "None applies, since it gives no value."}}, "run_times": {"this_property": ["The learned potential PET-OMat, first guess at the structure, which DFT may not use (38 atoms): 19 s on 4 vCPUs (AMD EPYC).", "The learned potential PET-OMat, screening and relaxations of candidate slabs, 7 runs: from 2.2 min (at most 128 atoms, 1 face) to 11 min (at most 128 atoms, 16 faces) on 16 vCPUs, summing to 37 min.", "r²SCAN single point, 32 runs: from 14 s (38 atoms, 40 k-points) to 8.6 min (38 atoms, 480 k-points) on 16 vCPUs, summing to 1.8 h.", "r²SCAN single point, 2 runs (190 atoms, 30 k-points, cell with vacuum): 12 to 14 min each on 32 vCPUs (Intel Xeon).", "r²SCAN single point with band energies, 2 runs (38 atoms, 16 k-points, bands at 1 k-point): 7 to 19 s each on 16 vCPUs.", "HSE06 single point with band energies (38 atoms, 16 k-points, bands at 3 k-points): 2.5 min on 32 vCPUs (Intel Xeon).", "Together these used 54 vCPU-hours.", "These runs were for 11 cuts of its faces together."]}}